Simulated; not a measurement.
{"property": "wetting of a surface by a metal: the energies of its first pseudomorphic layers", "metal": "Ir", "substrate": "Ti(0001)", "series": ["Whole layers on Ti(0001), by the metal", "Whole layers of Ir, by the substrate"], "slab": "The slab was cut from the bulk crystal, and its lowest 2 atoms are held. Its cell has 8 atoms.", "method": "Plane-wave PAW DFT, with a dipole correction, a 16×16 k-mesh and 0.15 eV of Gaussian smearing, from which the energies are extrapolated to none. r²SCAN+rVV10 (cutoff 570 eV) chose the structures. PBEsol (420 eV), rev-vdW-DF2 (420 eV) and RPBE (420 eV) relaxed those again wherever they give a value, with no wider search. Each of these has its own lattice constant, with r²SCAN+rVV10's c/a. In the DFT code each final energy had a search for lower electronic states with collinear spins, which doesn't try every magnetic order. There is no spin–orbit, zero-point or thermal term, and no vibrations were calculated. The free atom is in each method's lowest state, which needn't be the real atom's.", "search": "Each layer has one atom in the face's smallest cell. It was relaxed from each deep hollow of the best stack so far. Each method then relaxed the best again from a shifted start with no symmetry, while the other places may be saddles. The buried layer began as the first, with its atom and the substrate's top one swapped. The face's smallest cell allows nothing with a longer period, such as a slightly denser or looser layer, a dislocation, a ripple, or an alloy or antiferromagnetic order within a layer, any of which could lie lower. The clean face is unreconstructed too, which favours wetting where the real one reconstructs.", "definitions": "A layer's energy is the best stack's with it less the best without it, for each atom, over the unstrained bulk metal. If the first is negative, a whole layer is lower than large islands on this bare surface, so the metal wets it in equilibrium. If it's positive, this pseudomorphic layer alone doesn't wet.", "known_errors": "This method missed our own mark against measurements. In r²SCAN+rVV10 the first layer's sign gave the observed growth in 29 of 35 pairs, and wrongly said 'wets' in 1 and 'does not wet' in 5, while guessing that metals alone are wetted gets 29. Most of the latter misses are cobalt's. Real growth needn't be in equilibrium, and no nitride or carbide was among those pairs. On twelve of their own faces, metals' layers, which should be zero, were within 0.04 eV of it (about 1% of their cohesive energies). The smallest cell can hold a layer that isn't stable. Growing a stack layer by layer can miss a lower one. ", "doubts": ["Some of these results are doubtful; see the notes after them."], "layers'_energies_over_the_bulk_metal_eV": {"layer 1": {"r²SCAN+rVV10": -0.83, "PBEsol": -0.83, "rev-vdW-DF2": -0.9, "RPBE": -0.92}, "layer 2": {"r²SCAN+rVV10": 1.11, "PBEsol": 1.0, "rev-vdW-DF2": 0.96, "RPBE": 1.01}, "layer 3": {"r²SCAN+rVV10": 0.36, "PBEsol": 0.29, "rev-vdW-DF2": 0.25, "RPBE": 0.31}}, "agreement_on_the_sign": {"layer 1": "all 4 methods agree", "layer 2": "all 4 methods agree", "layer 3": "all 4 methods agree"}, "first_layer's_change_of_the_surface_energy_J_per_m2": {"r²SCAN+rVV10": -1.79, "PBEsol": -1.83, "rev-vdW-DF2": -1.96, "RPBE": -1.93}, "first_layer's_binding_against_free_atoms_eV": {"r²SCAN+rVV10": 8.41, "PBEsol": 9.21, "rev-vdW-DF2": 8.61, "RPBE": 7.45}, "first_layer_buried_under_the_substrate's_top_layer_over_lying_on_it_eV": {"r²SCAN+rVV10": -0.09, "PBEsol": -0.01, "rev-vdW-DF2": 0.01, "RPBE": 0.06}, "free_atom's_unpaired_electrons": {"r²SCAN+rVV10": 3.0, "PBEsol": 3.0, "rev-vdW-DF2": 3.0, "RPBE": 3.0}, "bulk_metal_cohesive_energy_eV": {"r²SCAN+rVV10": 7.58, "PBEsol": 8.38, "rev-vdW-DF2": 7.71, "RPBE": 6.53}, "in_r²SCAN+rVV10": {"surface_cell_ang": [[2.928, 0.0], [1.464, 2.536]], "bulk_metal": "fcc, with a = 3.834 Å", "principal_strains_of_the_layers_percent": {"against its own fcc (111)": [8.0, 8.0]}, "clean_slab": {"work_function_eV": 4.09}, "with 1 layer": {"neighbours_beneath_from_the_first_layer_up": ["3 Ti at 2.55 Å"], "top_layer's_other_places_over_this_one_eV": {"3 Ti at 2.56 Å, and straight above Ti at a depth of 4.21 Å": 0.12}, "Hirshfeld_moments_from_the_first_layer_up_muB": [0.0], "top_layer's_d_band_centre_within_-10_to_8_eV_of_the_Fermi_level_eV": -1.89, "work_function_eV": 4.64, "atoms_ang": ["Ti 0.000 0.000 2.000", "Ti 2.928 1.690 4.313", "Ti 0.000 0.000 6.681", "Ti 2.928 1.690 8.984", "Ti 0.000 0.001 11.310", "Ti 2.928 1.691 13.598", "Ti 0.000 0.001 15.972", "Ti 2.928 1.692 18.247", "Ir 5.856 3.382 20.159"]}, "with 2 layers": {"neighbours_beneath_from_the_first_layer_up": ["2 Ti at 2.64 Å and 1 Ti at 2.65 Å", "3 Ir at 2.67 Å, and straight above Ti at a depth of 4.10 Å"], "Hirshfeld_moments_from_the_first_layer_up_muB": [0.22, 0.5], "top_layer's_d_band_centre_within_-10_to_8_eV_of_the_Fermi_level_eV": -1.88, "work_function_eV": 5.57, "atoms_ang": ["Ti 0.000 0.000 2.000", "Ti 2.928 1.690 4.313", "Ti 0.000 0.001 6.682", "Ti 2.928 1.692 8.984", "Ti 0.000 0.001 11.308", "Ti 2.928 1.692 13.600", "Ti 0.000 0.003 15.954", "Ti 2.928 1.694 18.237", "Ir 5.856 3.386 20.270", "Ir 7.320 4.231 22.338"]}, "with 3 layers": {"neighbours_beneath_from_the_first_layer_up": ["3 Ti at 2.63 Å", "3 Ir at 2.74 Å, and straight above Ti at a depth of 4.17 Å", "3 Ir at 2.65 Å, and straight above Ti at a depth of 8.47 Å"], "top_layer's_other_places_over_this_one_eV": {"3 Ir at 2.64 Å, and straight above Ir at a depth of 4.16 Å": 0.03}, "Hirshfeld_moments_from_the_first_layer_up_muB": [0.01, 0.17, 0.35], "top_layer's_d_band_centre_within_-10_to_8_eV_of_the_Fermi_level_eV": -1.93, "work_function_eV": 5.51, "atoms_ang": ["Ti 0.000 0.000 2.000", "Ti 2.928 1.690 4.313", "Ti 0.000 0.007 6.680", "Ti 2.928 1.704 8.984", "Ti 0.000 0.020 11.307", "Ti 2.928 1.717 13.598", "Ti 0.000 0.034 15.958", "Ti 2.928 1.729 18.224", "Ir 5.856 3.426 20.237", "Ir 7.320 4.273 22.391", "Ir 8.784 5.119 24.427"]}, "with the buried layer": {"top_atoms_ang": ["Ti 2.928 1.694 13.653", "Ti 0.000 0.003 15.909", "Ir 2.928 1.694 18.036", "Ti 4.392 2.539 20.051"]}}, "notes_on_the_results": {"doubts": ["The clean slab is magnetic in r²SCAN+rVV10, PBEsol, rev-vdW-DF2 and RPBE, which may be an artefact, and the energies there include whatever of that magnetism the metal quenches."]}, "run_times": ["r²SCAN+rVV10 relaxation of a bulk metal in the DFT code, 2 runs (1 to 2 atoms): 12 s each on 8 vCPUs (AMD EPYC).", "r²SCAN+rVV10 relaxation of a clean slab (8 atoms): 199 s on 16 vCPUs (AMD EPYC).", "r²SCAN+rVV10 relaxation of whole layers, with the search for lower states, in the DFT code, 8 runs (9 to 11 atoms): 301 to 675 s each on 8 vCPUs (AMD EPYC).", "r²SCAN+rVV10 relaxation of whole layers from a shifted start, with no symmetry, in the DFT code, 4 runs (9 to 11 atoms): 215 to 394 s each on 8 vCPUs (AMD EPYC).", "PBEsol relaxation of a bulk metal in the DFT code, 2 runs (1 to 2 atoms): 8 to 9 s each on 8 vCPUs (AMD EPYC).", "PBEsol relaxation of a clean slab (8 atoms): 15 s on 16 vCPUs (AMD EPYC).", "PBEsol relaxation of whole layers, with the search for lower states, in the DFT code, 4 runs (9 to 11 atoms): 116 to 210 s each on 8 vCPUs (AMD EPYC).", "PBEsol relaxation of whole layers from a shifted start, with no symmetry, in the DFT code, 4 runs (9 to 11 atoms): 84 to 135 s each on 8 vCPUs (AMD EPYC).", "rev-vdW-DF2 relaxation of a bulk metal in the DFT code, 2 runs (1 to 2 atoms): 7 to 9 s each on 8 vCPUs (AMD EPYC).", "rev-vdW-DF2 relaxation of a clean slab (8 atoms): 16 s on 16 vCPUs (AMD EPYC).", "rev-vdW-DF2 relaxation of whole layers, with the search for lower states, in the DFT code, 4 runs (9 to 11 atoms): 109 to 208 s each on 8 vCPUs (AMD EPYC).", "rev-vdW-DF2 relaxation of whole layers from a shifted start, with no symmetry, in the DFT code, 4 runs (9 to 11 atoms): 131 to 186 s each on 8 vCPUs (AMD EPYC).", "RPBE relaxation of a bulk metal in the DFT code, 2 runs (1 to 2 atoms): 9 s each on 8 vCPUs (AMD EPYC).", "RPBE relaxation of a clean slab (8 atoms): 10 s on 16 vCPUs (AMD EPYC).", "RPBE relaxation of whole layers, with the search for lower states, in the DFT code, 4 runs (9 to 11 atoms): 127 to 200 s each on 8 vCPUs (AMD EPYC).", "RPBE relaxation of whole layers from a shifted start, with no symmetry, in the DFT code, 4 runs (9 to 11 atoms): 89 to 170 s each on 8 vCPUs (AMD EPYC).", "r²SCAN+rVV10 single point of a clean slab, with the search for lower states, in the DFT code (8 atoms): 135 s on 16 vCPUs (AMD EPYC).", "r²SCAN+rVV10 states of a free atom in the DFT code (1 atoms): 242 s on 8 vCPUs (AMD EPYC).", "PBEsol single point of a clean slab, with the search for lower states, in the DFT code (8 atoms): 73 s on 16 vCPUs (AMD EPYC).", "PBEsol states of a free atom in the DFT code (1 atoms): 30 s on 8 vCPUs (AMD EPYC).", "rev-vdW-DF2 single point of a clean slab, with the search for lower states, in the DFT code (8 atoms): 48 s on 16 vCPUs (AMD EPYC).", "rev-vdW-DF2 states of a free atom in the DFT code (1 atoms): 164 s on 8 vCPUs (AMD EPYC).", "RPBE single point of a clean slab, with the search for lower states, in the DFT code (8 atoms): 84 s on 16 vCPUs (AMD EPYC).", "RPBE states of a free atom in the DFT code (1 atoms): 49 s on 8 vCPUs (AMD EPYC)."]}